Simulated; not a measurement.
{"material": "Pm-3m AuZn(100) on I4/mmm Sr₂TiO₄(001)", "family": "metals on semiconductors and insulators", "design": {"substrate": "Sr2TiO4", "film": "AuZn", "fit": 1}, "method": "One abrupt interface between two stoichiometric slabs in vacuum, at 0 K, with the film strained to the substrate. Indices are on the axes of each space group's standard setting. Each crystal was relaxed beforehand in r²SCAN+rVV10 in VASP. The learned potential PET-MAD ranked its faces and endings, and with D3 chose the arrangement, and but for magnetic metals and some other magnets set the film's thinning and inner displacements and each slab's far face, which DFT holds as they are. r²SCAN+rVV10 in our DFT code (PAW, 480 eV, dipole correction) relaxed up to 6 Å on each side of the interface, and the same atoms of each slab alone, for up to three pairs of endings. The values are those of the pair with the highest work of separation less the cost of its two cuts, which is the potential's less what the bare slabs gain in DFT. Band edges are those of the unstrained bulk crystals in HSE06, plus any spin–orbit shift from r²SCAN in VASP, lined up by the atoms' potentials in each slab's middle, and followed to the interface along any field there.", "check_against_measurements": {"summary": "The barriers were compared with published measurements on 249 pairs, whatever face was measured and with a pair's two barriers related by its measured gap, and were 0.45 eV off for electrons and 0.53 for holes (root mean square), with the largest misses on wide gaps. Their differences between two substrates under one metal beat predicting none, though for electrons only narrowly without the gaps of over 5 eV, but those between two metals on one substrate didn't: they were 0.44 eV off against 0.38, though 70% of those measured at 0.2 eV or more had the right sign. The works were compared with those of 62 pairs, mostly from liquid drops on ceramics or glass and then raised by 28% (the median by which the solid metals' calculated surface energies exceed their liquids' measured surface tensions), and were 0.76 J/m² too high on average, most of all on nitrides, SiC and diamond, and their differences were worse than predicting none (1.04 against 0.54 J/m²). The dipole is unchecked. Where two metals' barriers were calculated to differ by 0.65 eV or more, the measured difference was typically a third of that, so a ranking of metals is the calculation's, and may not hold in real contacts. The 25 electron barriers that were calculated at 0.6 eV or less, with 1.5 eV or more for holes, were 0.5 eV too low on average. About a fifth of the library was added after this comparison: most of its magnets, ordered alloys and semimetals, every crystal of over 24 atoms, and those with Pr, Nd or a noble gas. Eleven electron barriers with those metals, seven of them Cr's, were then 0.77 eV off, or 0.43 without Cr on BN, which was 2.2 eV too low. Three more were stopped unfinished.", "properties": {"electron barrier": {"bar": "missed, with an error in a change of substrate of 0.63 eV, against a bar of 0.40 and 1.31 for predicting no change", "least_change_taken_as_resolved": "0.65 eV"}, "hole barrier": {"bar": "missed, with an error in a change of substrate of 0.80 eV, against a bar of 0.40 and 1.71 for predicting no change", "least_change_taken_as_resolved": "0.8 eV"}}, "failed": {"a barrier's change between two metals on one substrate": "an error of 0.44 eV, against a bar of 0.40 and 0.38 for predicting no change", "work of separation": "an error in a change of 1.04 J/m², against a bar of 0.45 and 0.54 for predicting no change"}}, "known_limit": "Against measurements of liquid metals on crystals with a gap, this method's works of separation did worse than predicting no change. They are those of ideal, clean faces, and can be many times the measured ones, above all on diamond, SiC and nitrides. Our DFT code often warns that a k-mesh, which is shifted off Γ, lacks the crystal's symmetry. For 107 bulk crystals with that warning, the HSE06 gaps were within 0.1 eV of VASP's. Its effect on the slabs is untested.", "warnings": ["Nothing tests how far the two crystals would react in time, or whether this interface could be grown. Other faces, endings or oxygen contents can give very different values."], "caution": "Some of these results are doubtful; see the notes after them.", "substrate": {"formula": "Sr2TiO4", "space_group": "I4/mmm", "lattice_lengths_A": [3.881, 3.881, 12.579], "face": "(001)", "cells_in_the_ending": 1, "outer_planes_before_relaxing": "SrO, TiO₂ at 2.0 Å", "on_the_relaxed_bare_face": "each element's outermost atom lies at a depth of 0.0 Å for O, 0.2 Å for Sr and 1.9 Å for Ti", "hse06_gap_eV": 3.53, "r2scan_rvv10_gap_without_spin_orbit_coupling_eV": 2.43, "spin_orbit_coupling_included": true, "bare_ionisation_energy_eV": 4.85, "bare_electron_affinity_eV": 1.31}, "film": {"formula": "AuZn", "space_group": "Pm-3m", "lattice_lengths_A": [3.14, 3.14, 3.14], "face": "(100)", "cells_in_the_ending": 1, "outer_planes_before_relaxing": "Zn, Au at 1.6 Å", "on_the_relaxed_bare_face": "each element's outermost atom lies at a depth of 0.0 Å for Zn and 0.1 Å for Au", "note": "The lattice lengths are the unstrained crystal's, and the bare levels the strained film's.", "bare_work_function_eV": 4.35}, "fit": "8 cells of AuZn(100) on 5 of Sr₂TiO₄(001), with [01-1] along [2-10], in 75.3 Å² and 169 atoms; the film is strained by −2.3% and −2.3% in the plane and +4.4% along its normal", "values": {"electron_barrier_eV": 0.27, "hole_barrier_eV": 3.26, "work_of_separation_J_per_m2": 1.25, "shortest_distance_across_A": 1.94, "interface_dipole_eV": 2.76}, "standard_errors": {"electron_barrier_eV": 0.2, "hole_barrier_eV": 0.2, "interface_dipole_eV": 0.2}, "definitions": {"electron_barrier_eV": "The substrate's conduction edge less the Fermi level.", "hole_barrier_eV": "The Fermi level less the substrate's valence edge.", "work_of_separation_J_per_m2": "The energy to part the interface into two relaxed slabs, with the film still strained.", "shortest_distance_across_A": "The shortest distance between an atom of the substrate and one of the film.", "interface_dipole_eV": "How far joining raises the film's levels against the substrate's, from where a common vacuum level puts them.", "standard_errors": "Rough allowances for tied endings, a field in a slab, charge in r²SCAN's bands or a semimetal's gap on the k-mesh. They aren't statistical, and leave out the method's own error."}, "search": ["the learned potential PET-MAD, with D3's dispersion, relaxed 32 placings of 2 pairs of endings, and has a work of separation of 1.31 J/m² for this one", "Sr₂TiO₄ ends, before relaxing and in one cell of its face, in SrO, TiO₂ at 2.0 Å", "AuZn ends, before relaxing and in one cell of its face, in Zn, Au at 1.6 Å"], "other_endings": ["in the same DFT with AuZn ending in Au, Zn at 1.6 Å, which ranks 0.45 J/m² behind: electron barrier 1.25 eV, hole barrier 2.29 eV, dipole +2.28 eV and work of separation 0.92 J/m², with a bare work function of 4.84 eV for AuZn and Au–O nearest across (its joined cell's furthest atom, of Au, moved 1.17 Å)"], "bonding": "shortest distance across 1.94 Å (Zn–O, the film's atom first); contacts within 1.17 times their covalent radii and 0.7 Å of both atoms' shortest: Zn–O 5.3 per nm² at 1.94–2.02 Å, Au–Sr 5.3 per nm² at 3.13–3.82 Å, Zn–Sr 5.3 per nm² at 3.13–3.50 Å", "structure": {"cell_A": [[3.881, 7.763, 0.0], [-7.763, 3.881, 0.0], [0.0, 0.0, 44.8]], "symbols": "O Sr Ti O O Sr O O Sr Ti O O Sr O O Sr Ti O O Sr O O Sr Ti O O Sr O O Sr Ti O O Sr O O Sr Ti O O Sr O O Sr Ti O O Sr O O Sr Ti O O Sr O O Sr Ti O O Sr O O Sr Ti O O Sr O O Sr Ti O O Sr O O Sr Ti O O Sr O O Sr Ti O O Sr O O Sr Ti O O Sr O O Sr Ti O O Sr O Au Zn Au Zn Au Zn Au Zn Au Zn Au Zn Au Zn Au Zn Au Zn Au Zn Au Zn Au Zn Au Zn Au Zn Au Zn Au Zn Au Zn Au Zn Au Zn Au Zn Au Zn Au Zn Au Zn Au Zn Au Zn Au Zn Au Zn Au Zn Au Zn Au Zn Au Zn Au Zn", "substrate_atoms": 105, "positions_from_the_learned_potential_A": [[-3.89, 3.88, 7.25], [-1.94, 5.83, 7.42], [-3.88, 3.89, 9.19], [-1.94, 3.88, 9.2], [-3.88, 5.82, 9.2], [-1.94, 5.82, 11.05], [-3.89, 3.88, 11.2], [-1.94, 5.82, 13.52], [-3.88, 3.88, 13.67], [-1.94, 5.82, 15.51], [-3.88, 5.82, 15.51], [-1.94, 3.88, 15.51], [-3.88, 3.88, 17.34], [-1.94, 5.82, 17.5], [-3.86, 3.87, 19.83], [-1.92, 5.84, 19.96], [-3.88, 3.88, 21.76], [-1.94, 3.88, 21.86], [-3.88, 5.83, 21.76], [-1.93, 5.81, 23.63], [0.01, 7.71, 23.7], [-3.89, 7.76, 7.25], [-1.94, 9.71, 7.42], [-3.88, 7.77, 9.19], [-1.94, 7.76, 9.2], [-3.88, 9.7, 9.2], [-1.94, 9.71, 11.05], [-3.89, 7.76, 11.2], [-1.94, 9.7, 13.52], [-3.88, 7.76, 13.67], [-1.94, 9.7, 15.51], [-3.88, 9.7, 15.51], [-1.94, 7.76, 15.51], [-3.88, 7.76, 17.34], [-1.94, 9.7, 17.5], [-3.89, 7.79, 19.83], [-1.91, 9.68, 19.96], [-3.88, 7.77, 21.75], [-1.95, 7.77, 21.8], [-3.88, 9.7, 21.85], [-1.92, 9.68, 23.62], [-3.96, 3.97, 23.8], [3.87, 7.76, 7.25], [-5.82, 5.83, 7.42], [-7.76, 3.89, 9.19], [-5.83, 3.88, 9.2], [-0.0, 1.94, 9.2], [-5.82, 5.82, 11.05], [3.88, 7.76, 11.2], [-5.82, 5.82, 13.52], [-7.76, 3.88, 13.67], [-5.82, 5.82, 15.51], [0.0, 1.94, 15.51], [-5.82, 3.88, 15.51], [-7.76, 3.88, 17.34], [-5.82, 5.82, 17.5], [3.87, 7.76, 19.84], [-5.83, 5.82, 19.95], [-3.88, 11.63, 21.77], [-5.82, 3.88, 21.77], [-0.01, 1.94, 21.83], [-5.85, 5.83, 23.52], [-3.9, 7.72, 23.79], [-0.01, 3.88, 7.25], [1.95, 5.83, 7.42], [0.0, 3.89, 9.19], [1.94, 3.88, 9.2], [-0.0, 5.82, 9.2], [1.94, 5.82, 11.05], [-0.0, 3.88, 11.2], [1.94, 5.82, 13.52], [0.0, 3.88, 13.67], [1.94, 5.82, 15.51], [0.0, 5.82, 15.51], [-5.82, 7.76, 15.51], [0.0, 3.88, 17.34], [1.94, 5.82, 17.5], [-0.02, 3.85, 19.84], [1.92, 5.85, 19.96], [-0.01, 3.89, 21.76], [1.93, 3.89, 21.8], [-0.0, 5.8, 21.79], [1.95, 5.85, 23.7], [-7.68, 3.89, 23.85], [-0.01, 7.76, 7.25], [-1.94, 1.95, 7.42], [0.0, 7.77, 9.19], [1.94, 7.76, 9.2], [-0.0, 9.7, 9.2], [-1.94, 1.94, 11.05], [-0.0, 7.76, 11.2], [-1.94, 1.94, 13.52], [0.0, 7.76, 13.67], [-1.94, 1.94, 15.51], [-3.88, 1.94, 15.51], [1.94, 7.76, 15.51], [0.0, 7.76, 17.34], [-1.94, 1.94, 17.5], [0.03, 7.77, 19.81], [-1.96, 1.91, 19.97], [0.01, 7.76, 21.85], [1.97, 7.75, 21.85], [-3.87, 1.96, 21.84], [-1.94, 1.92, 23.7], [0.01, 3.89, 23.83], [0.65, 5.1, 37.55], [-5.17, 8.02, 36.06], [0.66, 5.11, 34.36], [-5.17, 8.02, 32.74], [0.69, 5.14, 31.06], [-5.18, 7.93, 29.44], [0.8, 5.06, 27.83], [-4.04, 7.55, 25.68], [-1.29, 1.22, 37.55], [-7.11, 4.14, 36.06], [-1.28, 1.23, 34.36], [-7.11, 4.14, 32.74], [-1.39, 1.25, 31.0], [-7.25, 4.37, 29.35], [-0.91, 1.76, 27.32], [-7.45, 3.96, 25.8], [-6.14, 6.08, 37.55], [-4.2, 5.11, 36.06], [-6.13, 6.08, 34.36], [-4.2, 5.11, 32.74], [-6.14, 6.06, 31.18], [-4.31, 5.08, 29.47], [-5.84, 5.99, 26.7], [-4.17, 4.2, 25.7], [-3.23, 7.05, 37.55], [-1.29, 6.08, 36.06], [-3.22, 7.05, 34.36], [-1.28, 6.08, 32.74], [-3.18, 7.05, 31.04], [-1.29, 5.82, 29.43], [-3.23, 6.87, 28.01], [-0.9, 6.63, 26.57], [-4.2, 9.96, 37.55], [-2.26, 8.99, 36.06], [-4.19, 9.96, 34.36], [-2.25, 8.99, 32.74], [-4.17, 9.98, 31.23], [-2.61, 9.17, 29.33], [-4.32, 9.66, 27.15], [-1.92, 8.86, 26.66], [-5.17, 3.16, 37.55], [-3.23, 2.2, 36.06], [-5.16, 3.17, 34.36], [-3.22, 2.2, 32.74], [-5.16, 3.09, 30.98], [-2.92, 2.71, 29.16], [-5.47, 3.38, 27.82], [-3.44, 1.97, 26.66], [-2.26, 4.13, 37.55], [-0.32, 3.17, 36.06], [-2.25, 4.14, 34.36], [-0.31, 3.17, 32.74], [-2.26, 4.13, 31.22], [-0.2, 3.18, 29.43], [-2.05, 4.37, 27.08], [0.12, 3.73, 25.75], [-0.32, 8.02, 37.55], [1.62, 7.05, 36.06], [-0.31, 8.02, 34.36], [1.63, 7.05, 32.74], [-0.32, 8.01, 31.34], [2.0, 6.92, 29.36], [-0.22, 8.17, 28.67], [1.53, 7.44, 26.73]], "relaxed_positions_A": [[-3.89, 3.88, 7.25], [-1.94, 5.83, 7.42], [-3.88, 3.89, 9.19], [-1.94, 3.88, 9.2], [-3.88, 5.82, 9.2], [-1.94, 5.82, 11.05], [-3.89, 3.88, 11.2], [-1.94, 5.82, 13.52], [-3.88, 3.88, 13.67], [-1.94, 5.82, 15.51], [-3.88, 5.82, 15.51], [-1.94, 3.88, 15.51], [-3.88, 3.88, 17.34], [-1.94, 5.82, 17.5], [-3.86, 3.87, 19.8], [-1.92, 5.84, 19.96], [-3.88, 3.88, 21.76], [-1.94, 3.88, 21.83], [-3.88, 5.83, 21.72], [-1.91, 5.8, 23.62], [0.06, 7.71, 23.67], [-3.89, 7.76, 7.25], [-1.94, 9.71, 7.42], [-3.88, 7.77, 9.19], [-1.94, 7.76, 9.2], [-3.88, 9.7, 9.2], [-1.94, 9.71, 11.05], [-3.89, 7.76, 11.2], [-1.94, 9.7, 13.52], [-3.88, 7.76, 13.67], [-1.94, 9.7, 15.51], [-3.88, 9.7, 15.51], [-1.94, 7.76, 15.51], [-3.88, 7.76, 17.34], [-1.94, 9.7, 17.5], [-3.89, 7.8, 19.8], [-1.91, 9.68, 19.96], [-3.88, 7.76, 21.74], [-1.95, 7.77, 21.79], [-3.88, 9.7, 21.84], [-1.92, 9.69, 23.64], [-3.94, 3.99, 23.76], [3.87, 7.76, 7.25], [-5.82, 5.83, 7.42], [-7.76, 3.89, 9.19], [-5.83, 3.88, 9.2], [-0.0, 1.94, 9.2], [-5.82, 5.82, 11.05], [3.88, 7.76, 11.2], [-5.82, 5.82, 13.52], [-7.76, 3.88, 13.67], [-5.82, 5.82, 15.51], [0.0, 1.94, 15.51], [-5.82, 3.88, 15.51], [-7.76, 3.88, 17.34], [-5.82, 5.82, 17.5], [3.89, 7.75, 19.82], [-5.83, 5.81, 19.95], [-3.88, 11.63, 21.77], [-5.82, 3.87, 21.76], [-0.01, 1.93, 21.81], [-5.85, 5.83, 23.52], [-3.92, 7.7, 23.75], [-0.01, 3.88, 7.25], [1.95, 5.83, 7.42], [0.0, 3.89, 9.19], [1.94, 3.88, 9.2], [-0.0, 5.82, 9.2], [1.94, 5.82, 11.05], [-0.0, 3.88, 11.2], [1.94, 5.82, 13.52], [0.0, 3.88, 13.67], [1.94, 5.82, 15.51], [0.0, 5.82, 15.51], [-5.82, 7.76, 15.51], [0.0, 3.88, 17.34], [1.94, 5.82, 17.5], [-0.02, 3.85, 19.81], [1.93, 5.85, 19.97], [-0.01, 3.88, 21.74], [1.93, 3.89, 21.77], [-0.01, 5.8, 21.76], [1.94, 5.85, 23.71], [-7.69, 3.88, 23.84], [-0.01, 7.76, 7.25], [-1.94, 1.95, 7.42], [0.0, 7.77, 9.19], [1.94, 7.76, 9.2], [-0.0, 9.7, 9.2], [-1.94, 1.94, 11.05], [-0.0, 7.76, 11.2], [-1.94, 1.94, 13.52], [0.0, 7.76, 13.67], [-1.94, 1.94, 15.51], [-3.88, 1.94, 15.51], [1.94, 7.76, 15.51], [0.0, 7.76, 17.34], [-1.94, 1.94, 17.5], [0.02, 7.77, 19.77], [-1.97, 1.92, 19.97], [0.01, 7.76, 21.84], [1.97, 7.75, 21.8], [-3.87, 1.95, 21.82], [-1.95, 1.91, 23.7], [0.0, 3.89, 23.81], [0.67, 5.12, 37.59], [-5.15, 8.03, 36.1], [0.68, 5.13, 34.4], [-5.14, 8.03, 32.78], [0.71, 5.14, 31.18], [-5.16, 7.99, 29.45], [0.79, 5.07, 27.84], [-3.98, 7.49, 25.67], [-1.27, 1.24, 37.59], [-7.09, 4.15, 36.1], [-1.26, 1.24, 34.4], [-7.08, 4.15, 32.78], [-1.3, 1.27, 31.11], [-7.23, 4.45, 29.35], [-0.94, 1.8, 27.38], [-7.56, 3.94, 25.85], [-6.12, 6.09, 37.59], [-4.18, 5.12, 36.1], [-6.11, 6.1, 34.4], [-4.17, 5.12, 32.78], [-6.12, 6.11, 31.18], [-4.37, 5.01, 29.43], [-5.86, 5.99, 26.64], [-4.15, 4.22, 25.71], [-3.21, 7.06, 37.59], [-1.27, 6.09, 36.1], [-3.2, 7.07, 34.4], [-1.26, 6.09, 32.78], [-3.17, 7.06, 31.13], [-1.27, 5.87, 29.45], [-3.28, 6.83, 28.05], [-0.93, 6.61, 26.58], [-4.18, 9.97, 37.59], [-2.24, 9.0, 36.1], [-4.17, 9.98, 34.4], [-2.23, 9.01, 32.78], [-4.12, 10.03, 31.16], [-2.54, 9.16, 29.33], [-4.35, 9.56, 27.18], [-1.94, 8.83, 26.64], [-5.15, 3.18, 37.59], [-3.21, 2.21, 36.1], [-5.14, 3.18, 34.4], [-3.2, 2.21, 32.78], [-5.14, 3.11, 31.08], [-2.89, 2.55, 29.26], [-5.59, 3.38, 27.74], [-3.45, 2.04, 26.72], [-2.24, 4.15, 37.59], [-0.3, 3.18, 36.1], [-2.23, 4.15, 34.4], [-0.29, 3.18, 32.78], [-2.29, 4.16, 31.17], [-0.21, 3.23, 29.46], [-2.05, 4.39, 27.12], [0.1, 3.74, 25.76], [-0.3, 8.03, 37.59], [1.64, 7.06, 36.1], [-0.29, 8.04, 34.4], [1.65, 7.06, 32.78], [-0.28, 8.03, 31.31], [1.88, 6.96, 29.48], [-0.26, 8.15, 28.61], [1.58, 7.44, 26.8]], "largest_force_eV_per_A": 0.057}, "notes_on_the_results": {"warnings": ["The Fermi level has reached r²SCAN's own conduction band, whose carriers hold it back, so the barriers are less sure. The edges are read just behind the relaxed atoms.", "The joined cell has rearranged, moving an atom of Zn in AuZn by 1.4 Å, and another search could end elsewhere.", "Alone, the slab of AuZn has rearranged, moving an atom of Au by 2.6 Å. Its bare levels are that slab's, and the work is measured against it."]}, "run_times": ["structure search with the learned potential PET-MAD and D3 (169 atoms): 325 s on 16 vCPUs (AMD EPYC).", "r²SCAN+rVV10 potentials and edges of a bulk crystal in our DFT code (7 atoms): 4 s on 16 vCPUs (AMD EPYC).", "HSE06 band edges of a bulk crystal in our DFT code (7 atoms): 5 s on 16 vCPUs (AMD EPYC).", "r²SCAN+rVV10 relaxation of a slab in our DFT code, 5 runs (64 to 169 atoms): 57 to 1,107 s each on 16 vCPUs (AMD EPYC, Intel Xeon).", "r²SCAN+rVV10 single point of a slab in our DFT code, 5 runs (64 to 169 atoms): 89 to 497 s each on 16 vCPUs (AMD EPYC)."]}